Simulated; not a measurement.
{"formula": "LaY15O24", "space_group": "C2", "property": "surface energy and band edges", "of": {"face": "(1 1 0)", "terminations": ["YO, with Y2O5 at 0.24 Å beneath it as cut", "YO2, with O at 0.18 Å beneath it as cut"]}, "method": {"name": "r²SCAN on a slab", "program": "dft"}, "notes": ["The cut breaks 13.7 Y–O (2.24 to 2.36 Å) and 1.2 La–O (2.35 Å) bonds per nm², for the two new faces together.", "The slab's two sides differ, so its energy and stress are their means, and any pair of numbers is in the order of the terminations.", "The slab is bare and stoichiometric. A learned potential (PET-OMat) chose its cut.", "The remaining notes are on the crystal's structure and ground state.", "The gap in r²SCAN is typically 20 to 30% too narrow, by our tests."], "caution": "Some of these results are doubtful; see the notes after them.", "structure": {"cell": {"a": 15.03, "b": 10.663, "c": 10.654, "beta": 134.82}, "sites": [["La", "2a", 0, 0.0006, 0], ["Y", "2a", 0, 0.5058, 0], ["Y", "2b", 0, 0.4396, 0.5], ["Y", "2b", 0, 0.9404, 0.5], ["Y", "4c", 0.0324, 0.7202, 0.2847], ["Y", "4c", 0.0342, 0.2244, 0.7833], ["Y", "4c", 0.2473, 0.2197, 0.745], ["Y", "4c", 0.2476, 0.4712, 0.5282], ["Y", "4c", 0.2491, 0.4733, 0.033], ["Y", "4c", 0.2486, 0.7244, 0.7482], ["O", "4c", 0.1087, 0.0923, 0.7068], ["O", "4c", 0.1094, 0.3534, 0.0115], ["O", "4c", 0.1092, 0.5925, 0.5117], ["O", "4c", 0.1159, 0.8459, 0.2209], ["O", "4c", 0.117, 0.3217, 0.4773], ["O", "4c", 0.1201, 0.6255, 0.981], ["O", "4c", 0.1195, 0.8224, 0.7605], ["O", "4c", 0.1243, 0.1264, 0.2712], ["O", "4c", 0.1506, 0.5792, 0.2806], ["O", "4c", 0.151, 0.8633, 0.5222], ["O", "4c", 0.1537, 0.3634, 0.7831], ["O", "4c", 0.158, 0.0887, 0.0239]], "relaxed_in": "r²SCAN", "starting_structure": "a guess, made by putting other elements into another crystal's structure, and relaxing or resizing it with learned potentials", "slab": {"atoms": 120, "thickness_A": 22.6, "surface_cell": {"a": 9.21, "b": 9.25, "gamma": 70.5}}}, "values": {"mean_surface_energy_J_per_m2": null, "ionisation_energy_eV": null, "electron_affinity_eV": null}, "ground_state": {"method": "r²SCAN", "program": "dft", "energy_above_hull_meV_per_atom": 7, "magnetic_order": "none"}, "notes_on_the_results": {"notes": ["As cut, the slab has an electric field inside, from a polar cut or from charge that passes between its sides, and it wasn't relaxed. Another termination of this face needn't have one. Such a field tilts a slab's levels, and makes its energy depend on its thickness. So its figures are unreliable, and none is given as a value."], "on_the_method": {"known_error": "None applies, since it gives no value."}}, "run_times": {"this_property": ["The learned potential PET-OMat, first guess at the structure, which DFT may not use (40 atoms): 8 s on 4 vCPUs (Intel Xeon).", "The learned potential PET-OMat, screening and relaxations of candidate slabs, 5 runs: from 66 s (at most 128 atoms, 1 face) to 5.9 min (at most 128 atoms, 12 faces) on 16 vCPUs, summing to 14 min.", "r²SCAN single point, 20 runs: from 13 s (40 atoms, 32 k-points) to 2.7 min (240 atoms, 4 k-points, cell with vacuum) on 16 vCPUs, summing to 23 min.", "r²SCAN relaxation in a fixed cell, 6 runs (4 k-points, cell with vacuum): from 30 s (80 atoms, 4 steps) to 4.8 min (240 atoms, 5 steps) on 16 vCPUs (AMD EPYC), summing to 11 min.", "r²SCAN single point with band energies, 3 runs (bands at 14 k-points, cell with vacuum): from 2.5 min (120 atoms, 9 k-points) to 12 min (240 atoms, 4 k-points) on 16 vCPUs, summing to 18 min.", "r²SCAN single point with band energies, 2 runs (40 atoms, bands at 1 k-point): 14 s (2×2×2 k-mesh) and 23 s (16 k-points) on 4 vCPUs (AMD EPYC).", "HSE06 single point with band energies (40 atoms, 2×2×2 k-mesh, bands at 2 k-points): 49 s on 16 vCPUs (AMD EPYC).", "HSE06 single point, 3 runs (cell with vacuum): from 1.8 min to 2.2 min (both of those: 80 atoms, 4 k-points) on 16 vCPUs (AMD EPYC), summing to 6.1 min.", "Together these used 19 vCPU-hours.", "These runs were for 7 cuts of its faces together."]}}